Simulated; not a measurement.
{"series": "Paramagnetic Mo on a site of a group-IV crystal, at the charge -1, with S = 1/2", "what_changes": "the host or the site, and with them perhaps the atom that holds the spin", "about": "These values are gathered from the members' own records, and the series may have further members that aren't given here. A pair of members is compared in the methods that have both. The methods disagree on it if two put it in opposite orders, each by more than any stated margin, and it's otherwise too close to tell if one is within that margin. Signs are counted likewise. A percentage is null where the mean size is within the margin. Agreement between methods doesn't show that they're right.", "quantities": [{"quantity": "the isotropic hyperfine coupling of ⁹⁵Mo, in MHz", "methods_and_checks": ["These are calculated by DFT in VASP, in HSE06, a dielectric-dependent PBE0, r²SCAN and PBEsol, all at HSE06's static structure, with no spin–orbit coupling. Even in the hybrids, a small isotropic part can be off by tens of per cent or more for that reason, as each record's tests on radicals show. Each cell has one k-point. For the same spin density a coupling goes as 1/S. Against measured couplings, HSE06's median error in size was 7% for nuclei other than transition-metal guests' own, which passed our check, and 39% for those, which missed it: d³ and d⁵ ions were too small, and the d⁷ and d⁸ ions of Co, Ni and Cu too large."], "members": [{"member": "Mo_C(-1) in diamond", "HSE06": 47.0, "r²SCAN": 37.3}, {"member": "Mo_Si(-1) in silicon", "HSE06": 36.4, "r²SCAN": 18.6}]}, {"quantity": "the net spin in the space that is nearer to the guest than to any other atom, in electrons", "methods_and_checks": ["These are calculated by DFT in VASP, in HSE06, a dielectric-dependent PBE0, r²SCAN and PBEsol, all at HSE06's static structure, with no spin–orbit coupling. Even in the hybrids, a small isotropic part can be off by tens of per cent or more for that reason, as each record's tests on radicals show. Each cell has one k-point. For the same spin density a coupling goes as 1/S. Against measured couplings, HSE06's median error in size was 7% for nuclei other than transition-metal guests' own, which passed our check, and 39% for those, which missed it: d³ and d⁵ ions were too small, and the d⁷ and d⁸ ions of Co, Ni and Cu too large."], "members": [{"member": "Mo_C(-1) in diamond", "HSE06": 0.718, "DD-PBE0": 0.708, "r²SCAN": 0.717, "PBEsol": 0.672}, {"member": "Mo_Si(-1) in silicon", "HSE06": 1.011, "DD-PBE0": 0.938, "r²SCAN": 1.043, "PBEsol": 0.838}], "agreement": {"margin": 0.02, "all methods": {"on_each_member's_sign": {"agree": 2, "disagree": 0}, "on_each_pair's_order": {"agree": 1, "disagree": 0}}, "DD-PBE0 against HSE06": {"on_each_member's_sign": {"agree": 2, "disagree": 0}, "on_each_pair's_order": {"agree": 1, "disagree": 0}, "mean_difference": -0.0415, "mean_absolute_difference_as_percent_of_the_mean_size": 4.8, "mean_absolute_difference_in_changes_between_members_as_percent_of_their_mean_size": 21.5}, "r²SCAN against HSE06": {"on_each_member's_sign": {"agree": 2, "disagree": 0}, "on_each_pair's_order": {"agree": 1, "disagree": 0}, "mean_difference": 0.0155, "mean_absolute_difference_as_percent_of_the_mean_size": 1.9, "mean_absolute_difference_in_changes_between_members_as_percent_of_their_mean_size": 11.3}, "PBEsol against HSE06": {"on_each_member's_sign": {"agree": 2, "disagree": 0}, "on_each_pair's_order": {"agree": 1, "disagree": 0}, "mean_difference": -0.109, "mean_absolute_difference_as_percent_of_the_mean_size": 12.7, "mean_absolute_difference_in_changes_between_members_as_percent_of_their_mean_size": 43.3}}}]}